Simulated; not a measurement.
{"property": "ideal tensile strength", "host": "Ge", "host_structure": "diamond-cubic", "load": "tension along [1 1 1]", "guest": "Sn on 1 of 32 Ge sites", "cell": "Ge31Sn", "series": ["The ideal strength of diamond-cubic Ge in tension along [1 1 1], with a guest on 1 of 32 Ge sites", "The ideal strength of diamond-cubic Ge in tension along [1 1 1], by its share of Sn on Ge sites"], "definition": "The crystal is stretched along [1 1 1], which is z, with its atoms and the other five stresses relaxed. The x axis is along [1 -1 0]. The guests form an ordered, neutral superlattice, whether or not so much would dissolve. Its planes of guests can set the peak, so a random solution's strength may be quite different. The ideal strength is the first peak of the true stress against the engineering strain, along a path that keeps the cell's periodicity and the symmetry that the load leaves. It is an upper bound for a crystal with no defects, and real ones usually fail far below it.", "method": "r²SCAN, PBEsol and RPBE each relaxed the crystal and followed its own path, in VASP 6.6.1 (a patched build), in a cell of 32 atoms with 108 k-points and Gaussian smearing of 0.1 eV. All values are from plane waves to 600 eV and the PAW datasets Ge_d_GW and Sn_d_GW. Stresses were corrected for the basis's Pulay stress. An optimiser of ours relaxed whatever the load's symmetry leaves free, until what was left should change the stress by about 1% or 0.02 GPa, though a point, even the peak, can be some 6% high where the crystal is about to give way. The highest point was then nudged, within that symmetry, and relaxed again more tightly. A fall of under 2% or 0.1 GPa isn't counted as a peak. The peak is the highest calculated point, so its strain can be off by half a step, and its stress can be about 2% low. HSE06 is a single point at r²SCAN's peak, on 4 k-points. Its stress is the slope of its energy along that path, with r²SCAN's change to the finer mesh added, so it only estimates its own peak. The runs had no spin, and at the highest stress a start from parallel moments found no lower state. With no load, the cell was also relaxed from a shake, which found nothing over 0.015 eV lower. It was then relaxed with each unlike bond of the guest pulled open by 1 Å, which found nothing over 0.01 eV lower. The pure host's path, on its own usual k-mesh, was tested near its highest stress, and further back if it was unstable there. The test took the phonons by finite displacements (Phonopy), at the 16 wavevectors of a supercell of 32 atoms with 54 k-points, and long waves in every direction from the elastic constants under that stress. It misses instabilities at other wavevectors, and any that has healed by that strain. Wavevectors are in the conventional cell's reciprocal vectors. Gaps are those on the k-mesh. There is no spin–orbit coupling, zero-point motion or temperature.", "known_errors": "Values of this sort haven't been checked against measurements. In a sample of cases, a finer k-mesh with less smearing moved most peaks by under 1%, but several metals' by up to 7%. Where a curve pauses, the mesh can also decide whether that pause counts as the first peak, and so change the value severalfold. Single points in a second code, our DFT code, on the same structures gave most peak stresses within 2%, and all over 1 GPa within 6%. Where PBEsol's peak was estimated in the same way as HSE06's, as a test, it missed that functional's own by 1% at the median, but by over 10% in a few cases. ", "doubts": ["Some of these results are doubtful; see the notes after them."], "peak_stress_GPa": {"r2SCAN": 14.1, "PBEsol": 13.2, "RPBE": 10.6, "HSE06": 14.8}, "agreement": "The methods span 4.2 GPa, or 32% of their mean size.", "strain_at_the_peak_percent": {"r2SCAN": 17.5, "PBEsol": 17.5, "RPBE": 17.5}, "how_the_path_ends": {"r2SCAN, PBEsol and RPBE": "The stress passes through a smooth peak."}, "earlier_instability": "Whether a distortion that the path forbids sets in earlier wasn't tested. In r²SCAN, in the pure host, no tested phonon or long wave is clearly unstable at a strain of 15.0%, where the stress is 98% of its highest.", "pure_host_peak_stress_on_the_same_k_points_GPa": {"r2SCAN": 14.6, "PBEsol": 13.6, "RPBE": 10.9}, "change_from_the_pure_host_percent": {"r2SCAN": -3.1, "PBEsol": -3.0, "RPBE": -2.2}, "agreement_on_the_change": "The methods agree on the sign. They span 0.9 percentage points, or 33% of their mean size.", "unstrained_crystal": {"space_group": "R3m (160)", "conventional_cell_to_which_the_indices_refer_as_a_mean_over_the_supercell": {"r2SCAN": {"a_ang": 5.709}, "PBEsol": {"a_ang": 5.702}, "RPBE": {"a_ang": 5.849}}, "volume_that_the_guest_adds_good_to_about_1_r2SCAN_ang3": 10.6, "structure_r2SCAN": {"cell_ang": [[8.072, 4.66, -3.296], [0.0, 0.0, -9.888], [-8.072, 4.66, -3.296]], "atoms_ang": ["Ge 0.000 0.000 -7.288", "Ge -6.042 3.488 -9.860", "Ge -6.045 3.490 -7.401", "Ge -4.036 2.330 -6.592", "Ge -4.046 2.336 -4.135", "Ge -2.037 1.176 -3.318", "Ge -2.122 1.225 -0.867", "Ge 6.042 3.488 -9.860", "Ge 6.045 3.490 -7.401", "Ge 0.000 6.969 -9.911", "Ge 0.000 6.870 -7.459", "Ge 2.030 5.797 -6.595", "Ge 2.000 5.826 -4.121", "Ge 4.005 4.664 -3.299", "Ge 4.045 4.676 -10.713", "Ge 4.036 2.330 -6.592", "Ge 4.046 2.336 -4.135", "Ge -2.030 5.797 -6.595", "Ge -2.000 5.826 -4.121", "Ge 0.000 4.660 -3.296", "Ge 0.000 4.649 -10.727", "Ge 2.037 3.520 -9.891", "Ge 2.027 3.479 -7.417", "Ge 2.037 1.176 -3.318", "Ge 2.122 1.225 -0.867", "Ge -4.005 4.664 -3.299", "Ge -4.045 4.676 -10.713", "Ge -2.037 3.520 -9.891", "Ge -2.027 3.479 -7.417", "Ge 0.000 2.344 -6.564", "Ge 0.000 2.340 -4.105", "Sn 0.000 0.000 0.000"]}}, "path_r2SCAN": {"columns": ["strain_percent", "stress_GPa", "energy_meV_per_atom", "volume_change_percent", "strain_along_x_percent", "strain_along_y_percent", "the_Ge–Ge_bond_that_stretches_most_ang", "gap_eV"], "rows": ["0.0 | -0.01 | 0.0 | 0.0 | 0.0 | 0.0 | 2.475 | 0.2", "1.0 | 1.44 | 1.1 | 0.8 | -0.1 | -0.1 | 2.492 | 0.09", "2.5 | 3.53 | 6.5 | 1.9 | -0.3 | -0.3 | 2.519 | 0.0", "5.0 | 6.62 | 25.0 | 3.8 | -0.6 | -0.6 | 2.567 | 0.0", "7.5 | 9.16 | 53.4 | 5.8 | -0.8 | -0.8 | 2.619 | 0.0", "10.0 | 11.3 | 90.0 | 8.0 | -0.9 | -0.9 | 2.677 | 0.0", "12.5 | 12.9 | 133.4 | 10.2 | -1.0 | -1.0 | 2.745 | 0.0", "15.0 | 13.8 | 181.1 | 12.3 | -1.2 | -1.2 | 2.822 | 0.0", "17.5 | 14.1 | 230.7 | 14.3 | -1.4 | -1.4 | 2.913 | 0.0", "20.0 | 13.7 | 280.2 | 16.5 | -1.5 | -1.5 | 3.023 | 0.0"]}, "path_PBEsol_strain_percent_and_stress_GPa": "0.0 -0.06; 1.0 1.27; 2.5 3.15; 5.0 5.83; 7.5 8.15; 10.0 10.5; 12.5 12.0; 15.0 12.8; 17.5 13.2; 20.0 13.1; 22.5 12.8", "path_RPBE_strain_percent_and_stress_GPa": "0.0 0.07; 1.0 1.06; 2.5 2.66; 5.0 5.25; 7.5 7.04; 10.0 8.84; 12.5 9.91; 15.0 10.5; 16.6 10.6; 17.5 10.6; 18.8 10.4; 20.0 9.78", "at_the_highest_stress_r2SCAN": {"space_group": "R3m (160)", "stresses_xx_yy_zz_yz_xz_xy_GPa_tension_positive": [0.03, 0.03, 14.1, 0.0, 0.0, 0.0], "bonds_in_the_cell_with_their_lengths_unstrained_and_here_ang": ["6 Ge–Ge: 2.47 to 2.91", "3 Ge–Ge: 2.46 to 2.84", "3 Ge–Ge: 2.46 to 2.83", "3 Ge–Ge: 2.45 to 2.80", "1 Ge–Sn: 2.60 to 2.94", "3 Ge–Sn: 2.60 to 2.67", "6 Ge–Ge: 2.45 to 2.50", "3 Ge–Ge: 2.45 to 2.49", "6 Ge–Ge: 2.46 to 2.50", "18 Ge–Ge: 2.47 to 2.51", "12 Ge–Ge: 2.46 to 2.49"], "structure": {"cell_ang": [[7.963, 4.597, -3.873], [0.0, 0.0, -11.619], [-7.963, 4.597, -3.873]], "atoms_ang": ["Ge 0.000 0.000 -8.598", "Ge -5.956 3.439 -11.550", "Ge -5.962 3.442 -8.714", "Ge -3.979 2.298 -7.711", "Ge -3.993 2.305 -4.879", "Ge -2.007 1.159 -3.873", "Ge -2.081 1.202 -1.074", "Ge 5.956 3.439 -11.550", "Ge 5.962 3.442 -8.714", "Ge 0.000 6.877 -11.619", "Ge 0.000 6.792 -8.819", "Ge 1.992 5.728 -7.756", "Ge 1.970 5.752 -4.843", "Ge 3.964 4.605 -3.884", "Ge 3.996 4.612 -12.589", "Ge 3.979 2.298 -7.711", "Ge 3.993 2.305 -4.879", "Ge -1.992 5.728 -7.756", "Ge -1.970 5.752 -4.843", "Ge 0.000 4.600 -3.838", "Ge 0.000 4.584 -12.625", "Ge 2.006 3.459 -11.629", "Ge 1.996 3.428 -8.716", "Ge 2.007 1.159 -3.873", "Ge 2.081 1.202 -1.074", "Ge -3.964 4.605 -3.884", "Ge -3.996 4.612 -12.589", "Ge -2.006 3.459 -11.629", "Ge -1.996 3.428 -8.716", "Ge 0.000 2.317 -7.677", "Ge 0.000 2.310 -4.841", "Sn 0.000 0.000 0.081"]}}, "gaps_there_on_HSE06's_mesh_eV": {"HSE06": 0.0, "r2SCAN": 0.0}, "notes_on_the_results": {"doubts": ["HSE06's estimate is rough, since on its coarser k-mesh the same estimate of r²SCAN's own stress is 20% off."]}, "run_times": ["r²SCAN relaxation of the crystal, in VASP, 2 runs (2 atoms): 29 to 154 s each on 16 vCPUs (AMD EPYC, Intel Xeon).", "r²SCAN relaxations of the crystal with its guest, in VASP (32 atoms): 29,724 s on 32 vCPUs (AMD EPYC).", "r²SCAN relaxation of the crystal, in VASP (32 atoms): 22,161 s on 32 vCPUs (AMD EPYC).", "r²SCAN relaxations along the path, in VASP, 11 runs (32 atoms): 2,788 to 15,334 s each on 32 vCPUs (AMD EPYC, Intel Xeon).", "r²SCAN relaxations along the path, in VASP, 3 runs (2 atoms): 599 to 1,359 s each on 16 vCPUs (AMD EPYC).", "r²SCAN phonons and stiffness of the unstrained crystal, in VASP (32 atoms): 3,230 s on 32 vCPUs (AMD EPYC).", "r²SCAN phonons and stiffness of the strained crystal, in VASP (32 atoms): 3,542 s on 32 vCPUs (AMD EPYC).", "r²SCAN single point at the peak, and a trial of moments, in VASP (32 atoms): 4,837 s on 32 vCPUs (Intel Xeon).", "HSE06 single point at the peak, in VASP (32 atoms): 14,305 s on 32 vCPUs (AMD EPYC).", "r²SCAN single point at the peak, in VASP (32 atoms): 647 s on 32 vCPUs (AMD EPYC).", "PBEsol relaxation of the crystal, in VASP (32 atoms): 1,618 s on 32 vCPUs (AMD EPYC).", "PBEsol relaxations along the path, in VASP, 9 runs (32 atoms): 1,926 to 5,421 s each on 32 vCPUs (AMD EPYC, Intel Xeon).", "PBEsol relaxation of the crystal, in VASP (2 atoms): 11 s on 16 vCPUs (AMD EPYC).", "PBEsol relaxations along the path, in VASP (2 atoms): 255 s on 16 vCPUs (AMD EPYC).", "RPBE relaxation of the crystal, in VASP (32 atoms): 16,288 s on 32 vCPUs (AMD EPYC).", "RPBE relaxations along the path, in VASP, 11 runs (32 atoms): 1,304 to 8,308 s each on 32 vCPUs (AMD EPYC, Intel Xeon).", "RPBE relaxation of the crystal, in VASP (2 atoms): 22 s on 16 vCPUs (AMD EPYC).", "RPBE relaxations along the path, in VASP (2 atoms): 315 s on 16 vCPUs (AMD EPYC)."]}